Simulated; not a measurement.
{"series": "Pairs of an interstitial O with a defect on a site of Zn in crystalline InGaZnO4 with Ga and Zn ordered, at the charge -1", "what_changes": "the partner", "about": "These values are gathered from the members' own records, and the series may have further members that aren't given here. A pair of members is compared in the methods that have both. The methods disagree on it if two put it in opposite orders, each by more than any stated margin, and it's otherwise too close to tell if one is within that margin. Signs are counted likewise. A percentage is null where the mean size is within the margin. Agreement between methods doesn't show that they're right.", "quantities": [{"quantity": "the relaxation volume with the Fermi level tied to the valence band's edge, in Å³", "methods_and_checks": ["Plane-wave PAW DFT, from supercells' stresses, with each method on its own lattice. Against measurements, and as a share of their mean size, HSE06 missed the volumes of 12 dopants in Si, Ge, GaAs and diamond by 20% on average, the pressure shifts of 16 levels in Si, Ge, GaAs and InP by 19%, and the traceless dipoles of 6 defects in Si and diamond by 26%, with every clear sign right. Most of those levels' shifts are largely the band's own. No other host was checked, and so no oxide or nitride."], "members": [{"member": "Al on a site of Zn", "HSE06": 5.3, "DD-r²SCAN": 4.5, "r²SCAN": 4.7}, {"member": "Ga on a site of Zn", "HSE06": 9.5, "DD-r²SCAN": 8.7, "r²SCAN": 8.7}], "agreement": {"margin": 0.7, "all methods": {"on_each_member's_sign": {"agree": 2, "disagree": 0}, "on_each_pair's_order": {"agree": 1, "disagree": 0}}, "DD-r²SCAN against HSE06": {"on_each_member's_sign": {"agree": 2, "disagree": 0}, "on_each_pair's_order": {"agree": 1, "disagree": 0}, "mean_difference": -0.8, "mean_absolute_difference_as_percent_of_the_mean_size": 10.8, "mean_absolute_difference_in_changes_between_members_as_percent_of_their_mean_size": 0.0}, "r²SCAN against HSE06": {"on_each_member's_sign": {"agree": 2, "disagree": 0}, "on_each_pair's_order": {"agree": 1, "disagree": 0}, "mean_difference": -0.7, "mean_absolute_difference_as_percent_of_the_mean_size": 9.5, "mean_absolute_difference_in_changes_between_members_as_percent_of_their_mean_size": 4.8}}}]}